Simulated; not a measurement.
{"material": "Fm-3m TaC(100) on Fm-3m ZrO₂(111)", "family": "metals on semiconductors and insulators", "design": {"substrate": "ZrO2 Fm-3m", "film": "TaC", "fit": 1}, "method": "One abrupt interface between two stoichiometric slabs in vacuum, at 0 K, with the film strained to the substrate. Indices are on the axes of each space group's standard setting. Each crystal was relaxed beforehand in r²SCAN+rVV10 in VASP. The learned potential PET-MAD ranked its faces and endings, and with D3 chose the arrangement, and but for magnetic metals and some other magnets set the film's thinning and inner displacements and each slab's far face, which DFT holds as they are. r²SCAN+rVV10 in our DFT code (PAW, 480 eV, dipole correction) relaxed up to 6 Å on each side of the interface, and the same atoms of each slab alone, for up to three pairs of endings. The values are those of the pair with the highest work of separation less the cost of its two cuts, which is the potential's less what the bare slabs gain in DFT. Band edges are those of the unstrained bulk crystals in HSE06, plus any spin–orbit shift from r²SCAN in VASP, lined up by the atoms' potentials in each slab's middle, and followed to the interface along any field there.", "check_against_measurements": {"summary": "The barriers were compared with published measurements on 249 pairs, whatever face was measured and with a pair's two barriers related by its measured gap, and were 0.45 eV off for electrons and 0.53 for holes (root mean square), with the largest misses on wide gaps. Their differences between two substrates under one metal beat predicting none, though for electrons only narrowly without the gaps of over 5 eV, but those between two metals on one substrate didn't: they were 0.44 eV off against 0.38, though 70% of those measured at 0.2 eV or more had the right sign. The works were compared with those of 62 pairs, mostly from liquid drops on ceramics or glass and then raised by 28% (the median by which the solid metals' calculated surface energies exceed their liquids' measured surface tensions), and were 0.76 J/m² too high on average, most of all on nitrides, SiC and diamond, and their differences were worse than predicting none (1.04 against 0.54 J/m²). The dipole is unchecked. Where two metals' barriers were calculated to differ by 0.65 eV or more, the measured difference was typically a third of that, so a ranking of metals is the calculation's, and may not hold in real contacts. The 25 electron barriers that were calculated at 0.6 eV or less, with 1.5 eV or more for holes, were 0.5 eV too low on average. About a fifth of the library was added after this comparison: most of its magnets, ordered alloys and semimetals, every crystal of over 24 atoms, and those with Pr, Nd or a noble gas. Eleven electron barriers with those metals, seven of them Cr's, were then 0.77 eV off, or 0.43 without Cr on BN, which was 2.2 eV too low. Three more were stopped unfinished.", "properties": {"electron barrier": {"bar": "missed, with an error in a change of substrate of 0.63 eV, against a bar of 0.40 and 1.31 for predicting no change", "least_change_taken_as_resolved": "0.65 eV"}, "hole barrier": {"bar": "missed, with an error in a change of substrate of 0.80 eV, against a bar of 0.40 and 1.71 for predicting no change", "least_change_taken_as_resolved": "0.8 eV"}}, "failed": {"a barrier's change between two metals on one substrate": "an error of 0.44 eV, against a bar of 0.40 and 0.38 for predicting no change", "work of separation": "an error in a change of 1.04 J/m², against a bar of 0.45 and 0.54 for predicting no change"}}, "warnings": ["Nothing tests whether the two crystals would react, or whether this interface could be grown. Other faces, endings or oxygen contents can give very different values."], "caution": "Some of these results are doubtful; see the notes after them.", "substrate": {"formula": "ZrO2", "space_group": "Fm-3m", "lattice_lengths_A": [5.081, 5.081, 5.081], "face": "(111)", "cells_in_the_ending": 1, "outer_planes_before_relaxing": "O, Zr at 0.7 Å, O at 1.5 Å, O at 2.9 Å", "hse06_gap_eV": 5.0, "r2scan_rvv10_gap_without_spin_orbit_coupling_eV": 3.89, "spin_orbit_coupling_included": true, "bare_ionisation_energy_eV": 7.88, "bare_electron_affinity_eV": 2.88}, "film": {"formula": "TaC", "space_group": "Fm-3m", "lattice_lengths_A": [4.455, 4.455, 4.455], "face": "(100)", "cells_in_the_ending": 1, "outer_planes_before_relaxing": "TaC, TaC at 2.2 Å", "note": "The lattice lengths are the unstrained crystal's, and the bare levels the strained film's.", "bare_work_function_eV": 3.67}, "fit": "6 cells of TaC(100) on 5 of ZrO₂(111), with [01-1] along [1-21], in 55.9 Å² and 177 atoms; the film is strained by −1.2% and −5.0% in the plane and +0.8% along its normal", "values": {"electron_barrier_eV": 1.09, "hole_barrier_eV": 3.91, "work_of_separation_J_per_m2": 1.4, "shortest_distance_across_A": 2.11, "interface_dipole_eV": -0.3}, "standard_errors": {}, "definitions": {"electron_barrier_eV": "The substrate's conduction edge less the Fermi level.", "hole_barrier_eV": "The Fermi level less the substrate's valence edge.", "work_of_separation_J_per_m2": "The energy to part the interface into two relaxed slabs, with the film still strained.", "shortest_distance_across_A": "The shortest distance between an atom of the substrate and one of the film.", "interface_dipole_eV": "How far joining raises the film's levels against the substrate's, from where a common vacuum level puts them."}, "search": ["the learned potential PET-MAD, with D3's dispersion, relaxed 32 placings, and has a work of separation of 1.60 J/m² for this one", "ZrO₂ ends, before relaxing and in one cell of its face, in O, Zr at 0.7 Å, O at 1.5 Å, O at 2.9 Å", "TaC ends, before relaxing and in one cell of its face, in TaC, TaC at 2.2 Å"], "other_endings": [], "bonding": "shortest distance across 2.11 Å (Ta–O, the film's atom first); contacts within 1.17 times their covalent radii and 0.7 Å of both atoms' shortest: Ta–O 8.9 per nm² at 2.11–2.27 Å, C–Zr 3.6 per nm² at 2.67–2.73 Å, Ta–Zr 1.8 per nm² at 3.23 Å", "structure": {"cell_A": [[0.0, 6.223, 0.0], [-8.982, -3.111, 0.0], [0.0, 0.0, 46.08]], "symbols": "O Zr O O Zr O O Zr O O Zr O O Zr O O Zr O O Zr O O Zr O O Zr O O Zr O O Zr O O Zr O O Zr O O Zr O O Zr O O Zr O O Zr O O Zr O O Zr O O Zr O O Zr O O Zr O O Zr O O Zr O O Zr O O Zr O O Zr O O Zr O O Zr O O Zr O O Zr O O Zr O O Zr O O Zr O O Zr O Ta C Ta C Ta C Ta C Ta C Ta C Ta C Ta C Ta C Ta C Ta C Ta C Ta C Ta C Ta C Ta C Ta C Ta C Ta C Ta C Ta C Ta C Ta C Ta C Ta C Ta C Ta C Ta C Ta C Ta C Ta C Ta C Ta C Ta C Ta C Ta C", "substrate_atoms": 105, "positions_from_the_learned_potential_A": [[-7.18, 2.07, 6.72], [-7.19, -0.01, 7.51], [-5.39, 1.04, 8.25], [-7.18, -0.0, 9.66], [-5.39, 1.03, 10.4], [-7.18, 2.07, 11.13], [-5.39, 1.04, 12.6], [-7.19, 2.07, 13.34], [-7.19, 0.0, 14.07], [-7.19, 2.07, 15.54], [-7.19, 0.0, 16.27], [-5.39, 1.04, 17.0], [-7.19, 0.0, 18.47], [-5.39, 1.04, 19.2], [-7.19, 2.07, 19.94], [-5.39, 1.06, 21.43], [-7.18, 2.09, 22.03], [-7.19, 0.04, 22.88], [-7.19, 1.85, 24.89], [-7.19, -0.17, 25.0], [-4.77, 1.19, 26.04], [-3.59, 2.07, 6.72], [-3.59, -0.01, 7.51], [-1.79, 1.04, 8.25], [-3.59, -0.0, 9.66], [-1.8, 1.03, 10.4], [-3.59, 2.07, 11.13], [-1.8, 1.04, 12.6], [-3.59, 2.07, 13.34], [-3.59, 0.0, 14.07], [-3.59, 2.07, 15.54], [-3.59, 0.0, 16.27], [-1.8, 1.04, 17.0], [-3.59, 0.0, 18.47], [-1.8, 1.04, 19.2], [-3.59, 2.07, 19.94], [-1.76, 1.0, 21.49], [-3.59, 2.04, 22.1], [-3.64, -0.01, 22.85], [-3.58, 2.12, 24.21], [-3.54, -0.04, 24.97], [-1.69, 1.08, 25.85], [-5.39, -1.04, 6.72], [-5.39, 3.1, 7.51], [-3.59, 4.15, 8.25], [-5.39, 3.11, 9.66], [-3.6, 4.15, 10.4], [-5.39, -1.04, 11.13], [-3.59, 4.15, 12.6], [-5.39, -1.04, 13.34], [-5.39, 3.11, 14.07], [-5.39, -1.04, 15.54], [-5.39, 3.11, 16.27], [-3.59, 4.15, 17.0], [-5.39, 3.11, 18.47], [-3.59, 4.15, 19.2], [-5.39, -1.04, 19.94], [-3.63, 4.11, 21.49], [-5.41, -1.04, 22.12], [-5.57, 3.11, 23.05], [-5.41, -0.93, 24.37], [-5.38, 3.03, 25.18], [-3.7, 4.19, 25.85], [-8.98, -1.04, 6.72], [-0.0, 6.21, 7.51], [-7.18, -2.08, 8.25], [-8.98, 3.11, 9.66], [-7.19, -2.08, 10.4], [-8.98, -1.04, 11.13], [-7.19, -2.07, 12.6], [0.0, 2.07, 13.34], [-0.0, 0.0, 14.07], [0.0, 2.07, 15.54], [-0.0, 0.0, 16.27], [-7.19, -2.07, 17.0], [-0.0, 0.0, 18.47], [-7.19, -2.07, 19.2], [0.0, 2.07, 19.94], [-7.19, -2.06, 21.4], [-8.96, -1.04, 22.11], [-8.81, 3.1, 23.04], [-8.96, -0.94, 24.37], [-0.01, 6.14, 25.17], [-7.18, -2.08, 25.88], [-1.79, 5.19, 6.72], [-1.8, 3.1, 7.51], [-8.98, 1.04, 8.25], [-1.8, 3.11, 9.66], [-0.0, 4.15, 10.4], [-1.8, 5.18, 11.13], [-0.0, 4.15, 12.6], [-1.8, 5.19, 13.34], [-1.8, 3.11, 14.07], [-1.8, 5.19, 15.54], [-1.8, 3.11, 16.27], [-0.0, 4.15, 17.0], [-1.8, 3.11, 18.47], [0.0, 4.15, 19.2], [-1.8, 5.19, 19.94], [-0.0, 4.17, 21.43], [-1.8, 5.16, 22.1], [-1.75, 3.1, 22.85], [-1.82, 5.23, 24.22], [-1.85, 3.07, 24.97], [-0.61, 4.3, 26.03], [-8.68, -0.35, 39.11], [-7.18, 1.2, 39.36], [-7.19, -1.91, 36.95], [-8.68, -0.35, 37.03], [-8.68, -0.35, 34.76], [-1.2, 1.2, 34.76], [-7.19, -1.91, 32.47], [-8.69, -0.35, 32.55], [-8.69, -0.38, 30.32], [-7.19, -1.91, 30.25], [-7.18, -1.91, 28.07], [-8.66, -0.37, 27.98], [-8.68, 2.76, 39.11], [-7.18, -1.91, 39.36], [-7.19, 1.2, 36.95], [-8.68, 2.76, 37.03], [-8.68, 2.76, 34.76], [-1.2, 4.31, 34.76], [-7.19, 1.2, 32.47], [-8.68, 2.76, 32.54], [-8.7, 2.79, 30.29], [-7.19, 1.21, 30.29], [-7.18, 1.2, 28.24], [-8.67, 2.77, 27.94], [-2.69, 2.76, 39.11], [-1.2, 4.31, 39.36], [-1.2, 1.2, 36.95], [-2.7, 2.76, 37.03], [-2.7, 2.76, 34.76], [-4.19, 1.2, 34.76], [-1.2, 1.2, 32.45], [-2.7, 2.76, 32.54], [-2.69, 2.76, 30.29], [-1.21, 1.2, 30.22], [-1.23, 1.21, 28.07], [-2.68, 2.76, 27.97], [-2.69, -0.35, 39.11], [-1.2, 1.2, 39.36], [-1.2, 4.31, 36.95], [-2.7, -0.35, 37.03], [-2.7, -0.35, 34.76], [-4.19, 4.31, 34.76], [-1.2, 4.32, 32.46], [-2.7, -0.35, 32.54], [-2.7, -0.35, 30.29], [-1.19, 4.32, 30.25], [-1.15, 4.31, 28.09], [-2.7, -0.35, 27.97], [-5.69, 2.76, 39.11], [-4.19, 4.31, 39.36], [-4.19, 1.2, 36.95], [-5.69, 2.76, 37.03], [-5.69, 2.76, 34.76], [-7.19, 1.2, 34.76], [-4.19, 1.2, 32.46], [-5.69, 2.76, 32.54], [-5.67, 2.78, 30.29], [-4.2, 1.21, 30.25], [-4.23, 1.2, 28.09], [-5.7, 2.77, 27.95], [-5.69, -0.35, 39.11], [-4.19, 1.2, 39.36], [-4.19, 4.31, 36.95], [-5.69, -0.35, 37.03], [-5.69, -0.35, 34.76], [-7.19, -1.91, 34.76], [-4.19, 4.31, 32.45], [-5.69, -0.35, 32.55], [-5.68, -0.38, 30.31], [-4.18, 4.31, 30.22], [-4.16, 4.32, 28.07], [-5.71, -0.36, 27.98]], "relaxed_positions_A": [[-7.18, 2.07, 6.72], [-7.19, -0.01, 7.51], [-5.39, 1.04, 8.25], [-7.18, -0.0, 9.66], [-5.39, 1.03, 10.4], [-7.18, 2.07, 11.13], [-5.39, 1.04, 12.6], [-7.19, 2.07, 13.34], [-7.19, 0.0, 14.07], [-7.19, 2.07, 15.54], [-7.19, 0.0, 16.27], [-5.39, 1.04, 17.0], [-7.19, 0.0, 18.47], [-5.39, 1.04, 19.2], [-7.19, 2.07, 19.94], [-5.38, 1.12, 21.43], [-7.19, 2.08, 22.17], [-7.18, -0.04, 22.74], [-7.19, 1.87, 24.43], [-7.19, -0.09, 25.18], [-4.71, 1.19, 26.05], [-3.59, 2.07, 6.72], [-3.59, -0.01, 7.51], [-1.79, 1.04, 8.25], [-3.59, -0.0, 9.66], [-1.8, 1.03, 10.4], [-3.59, 2.07, 11.13], [-1.8, 1.04, 12.6], [-3.59, 2.07, 13.34], [-3.59, 0.0, 14.07], [-3.59, 2.07, 15.54], [-3.59, 0.0, 16.27], [-1.8, 1.04, 17.0], [-3.59, 0.0, 18.47], [-1.8, 1.04, 19.2], [-3.59, 2.07, 19.94], [-1.79, 1.0, 21.42], [-3.6, 2.08, 22.1], [-3.63, -0.04, 22.82], [-3.56, 2.06, 24.21], [-3.55, -0.07, 24.93], [-1.61, 1.06, 25.84], [-5.39, -1.04, 6.72], [-5.39, 3.1, 7.51], [-3.59, 4.15, 8.25], [-5.39, 3.11, 9.66], [-3.6, 4.15, 10.4], [-5.39, -1.04, 11.13], [-3.59, 4.15, 12.6], [-5.39, -1.04, 13.34], [-5.39, 3.11, 14.07], [-5.39, -1.04, 15.54], [-5.39, 3.11, 16.27], [-3.59, 4.15, 17.0], [-5.39, 3.11, 18.47], [-3.59, 4.15, 19.2], [-5.39, -1.04, 19.94], [-3.6, 4.11, 21.41], [-5.43, -1.04, 22.16], [-5.47, 3.2, 23.05], [-5.44, -0.8, 24.39], [-5.4, 2.97, 25.23], [-3.78, 4.16, 25.84], [-8.98, -1.04, 6.72], [-0.0, 6.21, 7.51], [-7.18, -2.08, 8.25], [-8.98, 3.11, 9.66], [-7.19, -2.08, 10.4], [-8.98, -1.04, 11.13], [-7.19, -2.07, 12.6], [0.0, 2.07, 13.34], [0.0, 0.0, 14.07], [0.0, 2.07, 15.54], [0.0, 0.0, 16.27], [-7.19, -2.07, 17.0], [0.0, 0.0, 18.47], [-7.19, -2.07, 19.2], [0.0, 2.07, 19.94], [-7.18, -2.13, 21.37], [-8.93, -1.05, 22.17], [-8.91, 3.19, 23.04], [-8.93, -0.8, 24.38], [0.01, 6.06, 25.26], [-7.18, -2.13, 25.86], [-1.79, 5.19, 6.72], [-1.8, 3.1, 7.51], [-8.98, 1.04, 8.25], [-1.8, 3.11, 9.66], [-0.0, 4.15, 10.4], [-1.8, 5.18, 11.13], [0.0, 4.15, 12.6], [-1.8, 5.19, 13.34], [-1.8, 3.11, 14.07], [-1.8, 5.19, 15.54], [-1.8, 3.11, 16.27], [0.0, 4.15, 17.0], [-1.8, 3.11, 18.47], [0.0, 4.15, 19.2], [-1.8, 5.19, 19.94], [-0.0, 4.23, 21.43], [-1.78, 5.19, 22.11], [-1.76, 3.07, 22.82], [-1.83, 5.17, 24.22], [-1.84, 3.04, 24.92], [-0.69, 4.27, 26.06], [-8.68, -0.38, 39.13], [-7.19, 1.18, 39.38], [-7.19, -1.93, 36.97], [-8.69, -0.38, 37.05], [-8.69, -0.38, 34.78], [-1.2, 1.18, 34.78], [-7.19, -1.94, 32.49], [-8.69, -0.38, 32.56], [-8.68, -0.39, 30.29], [-7.19, -1.93, 30.24], [-7.19, -1.93, 28.04], [-8.67, -0.4, 27.99], [-8.68, 2.74, 39.13], [-7.19, -1.93, 39.38], [-7.19, 1.18, 36.97], [-8.69, 2.73, 37.05], [-8.69, 2.73, 34.78], [-1.2, 4.29, 34.78], [-7.19, 1.17, 32.46], [-8.69, 2.73, 32.55], [-8.69, 2.75, 30.29], [-7.19, 1.18, 30.26], [-7.19, 1.19, 28.15], [-8.68, 2.75, 27.91], [-2.7, 2.74, 39.13], [-1.2, 4.29, 39.38], [-1.2, 1.18, 36.97], [-2.7, 2.73, 37.05], [-2.7, 2.73, 34.78], [-4.2, 1.18, 34.78], [-1.21, 1.18, 32.48], [-2.7, 2.73, 32.56], [-2.69, 2.73, 30.29], [-1.2, 1.18, 30.25], [-1.22, 1.17, 28.06], [-2.69, 2.73, 27.99], [-2.7, -0.38, 39.13], [-1.2, 1.18, 39.38], [-1.2, 4.29, 36.97], [-2.7, -0.38, 37.05], [-2.7, -0.38, 34.78], [-4.2, 4.29, 34.78], [-1.19, 4.29, 32.46], [-2.7, -0.38, 32.56], [-2.71, -0.37, 30.29], [-1.2, 4.29, 30.27], [-1.19, 4.28, 28.11], [-2.71, -0.38, 27.98], [-5.69, 2.74, 39.13], [-4.19, 4.29, 39.38], [-4.2, 1.18, 36.97], [-5.7, 2.73, 37.05], [-5.69, 2.73, 34.78], [-7.19, 1.18, 34.78], [-4.21, 1.18, 32.46], [-5.7, 2.73, 32.55], [-5.69, 2.74, 30.29], [-4.2, 1.18, 30.27], [-4.21, 1.17, 28.11], [-5.7, 2.75, 27.94], [-5.69, -0.38, 39.13], [-4.19, 1.18, 39.38], [-4.2, 4.29, 36.97], [-5.7, -0.38, 37.05], [-5.69, -0.38, 34.78], [-7.19, -1.93, 34.78], [-4.19, 4.29, 32.47], [-5.69, -0.38, 32.56], [-5.7, -0.38, 30.3], [-4.19, 4.29, 30.25], [-4.18, 4.29, 28.07], [-5.71, -0.39, 27.97]], "largest_force_eV_per_A": 0.053}, "notes_on_the_results": {"known_limit": "Against measurements of liquid metals on crystals with a gap, this method's works of separation did worse than predicting no change. They are those of ideal, clean faces, and can be many times the measured ones, above all on diamond, SiC and nitrides. Our DFT code often warns that a k-mesh, which is shifted off Γ, lacks the crystal's symmetry. For 107 bulk crystals with that warning, the HSE06 gaps were within 0.1 eV of VASP's. Its effect on the slabs is untested. "}, "run_times": ["structure search with the learned potential PET-MAD and D3 (177 atoms): 305 s on 16 vCPUs (Intel Xeon).", "r²SCAN+rVV10 potentials and edges of a bulk crystal in our DFT code (3 atoms): 3 s on 16 vCPUs (AMD EPYC).", "HSE06 band edges of a bulk crystal in our DFT code (3 atoms): 7 s on 16 vCPUs (Intel Xeon).", "r²SCAN+rVV10 relaxation of a slab in our DFT code, 4 runs (72 to 177 atoms): 50 to 1,601 s each on 16 vCPUs (AMD EPYC).", "r²SCAN+rVV10 single point of a slab in our DFT code (177 atoms): 206 s on 60 vCPUs (AMD EPYC).", "r²SCAN+rVV10 single point of a slab in our DFT code, 2 runs (72 to 105 atoms): 54 to 191 s each on 16 vCPUs (Intel Xeon)."]}